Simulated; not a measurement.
{"material": "F-43m GaP(111)B on P-3m1 La₂O₃(0001)", "family": "junctions of semiconductors and insulators", "design": {"substrate": "La2O3", "film": "GaP", "fit": 1}, "method": "One abrupt interface between two stoichiometric slabs in vacuum, at 0 K, with the film strained to the substrate. Indices are on the axes of each space group's standard setting. Each crystal was relaxed beforehand in r²SCAN+rVV10 in VASP. The learned potential PET-MAD ranked its faces and endings, and with D3 chose the arrangement, and but for magnetic metals and some other magnets set the film's thinning and inner displacements and each slab's far face, which DFT holds as they are. r²SCAN+rVV10 in our DFT code (PAW, 480 eV, dipole correction) relaxed up to 6 Å on each side of the interface, and the same atoms of each slab alone, for up to three pairs of endings. The values are those of the pair with the highest work of separation less the cost of its two cuts, which is the potential's less what the bare slabs gain in DFT. Band edges are those of the unstrained bulk crystals in HSE06, plus any spin–orbit shift from r²SCAN in VASP, lined up by the atoms' potentials in each slab's middle, and followed to the interface along any field there.", "check_against_measurements": {"summary": "The valence offsets were compared with published measurements on 103 pairs, whatever face was measured, and the conduction offsets on 40, many of them derived from measured gaps. They were 0.91 and 0.93 eV off (root mean square). Half of the valence offsets were within 0.38 eV, but 19 missed by over 1 eV, and the worst by 3.9 eV. Sorted afterwards, those with a face that is said to be made neutral by a partly filled plane, or with a warning of a field, did no better than predicting no change, and those with a gap of over 6 eV were about 1.2 eV off. The work and the dipole are unchecked. About a fifth of the library was added after this comparison: most of its magnets, ordered alloys and semimetals, every crystal of over 24 atoms, and those with Pr, Nd or a noble gas.", "properties": {"valence offset": {"bar": "missed, with a mean error in a change of 0.92 eV, against a bar of 0.35 and 1.76 for predicting no change", "least_change_taken_as_resolved": "0.95 eV"}, "conduction offset": {"bar": "missed, with a mean error in a change of 0.70 eV, against a bar of 0.35 and 1.42 for predicting no change", "least_change_taken_as_resolved": "0.95 eV"}}}, "known_limit": "Our DFT code often warns that a k-mesh, which is shifted off Γ, lacks the crystal's symmetry. For 107 bulk crystals with that warning, the HSE06 gaps were within 0.1 eV of VASP's. Its effect on the slabs is untested.", "warnings": ["Nothing tests how far the two crystals would react in time, or whether this interface could be grown. Other faces, endings or oxygen contents can give very different values."], "caution": "Some of these results are doubtful; see the notes after them.", "substrate": {"formula": "La2O3", "space_group": "P-3m1", "lattice_lengths_A": [3.924, 3.924, 6.077], "face": "(0001)", "cells_in_the_ending": 1, "outer_planes_before_relaxing": "O, La at 0.7 Å, O at 2.1 Å", "on_the_relaxed_bare_face": "each element's outermost atom lies at a depth of 0.0 Å for O and 0.6 Å for La", "hse06_gap_eV": 5.27, "r2scan_rvv10_gap_without_spin_orbit_coupling_eV": 4.18, "spin_orbit_coupling_included": true, "bare_ionisation_energy_eV": 6.37, "bare_electron_affinity_eV": 1.09}, "film": {"formula": "GaP", "space_group": "F-43m", "lattice_lengths_A": [5.434, 5.434, 5.434], "face": "(111)B", "cells_in_the_ending": 4, "outer_planes_before_relaxing": "Ga, P₄ at 2.4 Å", "on_the_relaxed_bare_face": "each element's outermost atom lies at a depth of 0.0 Å for Ga and 0.9 Å for P", "note": "The lattice lengths are the unstrained crystal's, and the bare levels the strained film's.", "hse06_gap_eV": 2.21, "r2scan_rvv10_gap_without_spin_orbit_coupling_eV": 1.79, "spin_orbit_coupling_included": true, "bare_ionisation_energy_eV": 5.29, "bare_electron_affinity_eV": 3.08}, "fit": "4 cells of GaP(111)B on 4 of La₂O₃(0001), with [01-1] along [11-20], in 53.3 Å² and 124 atoms; the film is strained by +2.1% and +2.1% in the plane and −0.8% along its normal", "values": {"valence_offset_eV": 1.92, "conduction_offset_eV": -1.15, "work_of_separation_J_per_m2": 1.01, "shortest_distance_across_A": 1.82, "interface_dipole_eV": 0.84, "alignment": "straddling (type I), with the lower conduction edge in GaP and the higher valence edge in GaP"}, "standard_errors": {}, "definitions": {"valence_offset_eV": "The film's valence edge less the substrate's.", "conduction_offset_eV": "The film's conduction edge less the substrate's.", "work_of_separation_J_per_m2": "The energy to part the interface into two relaxed slabs, with the film still strained.", "shortest_distance_across_A": "The shortest distance between an atom of the substrate and one of the film.", "interface_dipole_eV": "How far joining raises the film's levels against the substrate's, from where a common vacuum level puts them."}, "search": ["the learned potential PET-MAD, with D3's dispersion, relaxed 32 placings of 2 pairs of endings, and has a work of separation of 1.16 J/m² for this one", "La₂O₃ ends, before relaxing and in one cell of its face, in O, La at 0.7 Å, O at 2.1 Å", "GaP(111)B is made neutral by a partly filled outer plane, and ends, before relaxing and in 4 cells of its face, in Ga, P₄ at 2.4 Å"], "other_endings": ["in the same DFT with GaP ending in P₃, Ga₄ at 0.8 Å, which ranks 0.42 J/m² behind: valence offset +0.59 eV, conduction offset −2.47 eV, dipole +0.72 eV and work of separation 0.75 J/m², with a bare ionisation energy of 6.50 eV for GaP and Ga–O nearest across (its joined cell's furthest atom, of O, moved 1.67 Å; less sure, for states deep in a bare slab's gap and a rearranged joined cell)"], "bonding": "shortest distance across 1.82 Å (Ga–O, the film's atom first); contacts within 1.17 times their covalent radii and 0.7 Å of both atoms' shortest: Ga–O 1.9 per nm² at 1.82 Å, P–La 7.5 per nm² at 3.25–3.61 Å", "structure": {"cell_A": [[7.848, 0.0, 0.0], [-3.924, 6.797, 0.0], [0.0, 0.0, 56.0]], "symbols": "O La O La O O La O La O O La O La O O La O La O O La O La O O La O La O O La O La O O La O La O O La O La O O La O La O O La O La O O La O La O Ga Ga Ga P P P P Ga Ga Ga Ga P P P P Ga Ga Ga Ga P P P P Ga Ga Ga Ga P P P P Ga Ga Ga Ga P P P P Ga Ga Ga Ga P P P P Ga Ga Ga Ga P P P P Ga Ga Ga Ga P P P P Ga", "substrate_atoms": 60, "positions_from_the_learned_potential_A": [[-0.0, 2.26, 7.37], [1.96, 1.13, 8.0], [0.0, 0.01, 9.53], [-0.0, 2.26, 11.03], [1.96, 1.13, 11.7], [-0.0, 2.27, 13.46], [1.96, 1.13, 14.12], [0.0, 0.0, 15.61], [-0.0, 2.27, 17.1], [1.96, 1.13, 17.76], [-0.02, 2.28, 19.52], [1.96, 1.13, 20.21], [0.05, 0.04, 21.65], [-0.07, 2.31, 23.16], [1.96, 1.14, 23.83], [-1.96, 5.66, 7.37], [-0.0, 4.53, 8.0], [-1.96, 3.4, 9.53], [-1.96, 5.66, 11.03], [0.0, 4.53, 11.7], [-1.96, 5.66, 13.46], [-0.0, 4.53, 14.12], [-1.96, 3.4, 15.61], [-1.96, 5.66, 17.1], [-0.0, 4.53, 17.76], [-1.96, 5.64, 19.53], [0.01, 4.54, 20.2], [-1.95, 3.41, 21.72], [-1.95, 5.58, 23.15], [-0.01, 4.52, 23.73], [3.92, 2.26, 7.37], [5.88, 1.13, 8.0], [3.93, 0.01, 9.53], [3.92, 2.26, 11.03], [5.89, 1.13, 11.7], [3.92, 2.27, 13.46], [5.89, 1.13, 14.12], [3.92, -0.0, 15.61], [3.92, 2.27, 17.1], [5.89, 1.13, 17.76], [3.95, 2.28, 19.53], [5.89, 1.11, 20.2], [3.87, 0.02, 21.66], [3.99, 2.32, 23.15], [5.88, 1.16, 23.71], [1.96, 5.66, 7.37], [3.92, 4.53, 8.0], [1.96, 3.4, 9.53], [1.96, 5.66, 11.03], [3.93, 4.53, 11.7], [1.96, 5.66, 13.46], [3.92, 4.53, 14.12], [1.96, 3.4, 15.61], [1.96, 5.66, 17.1], [3.92, 4.53, 17.76], [1.96, 5.66, 19.52], [3.91, 4.54, 20.2], [1.96, 3.34, 21.66], [1.96, 5.67, 23.35], [3.94, 4.53, 23.71], [3.92, 4.38, 48.63], [2.1, 1.22, 48.63], [5.74, 1.22, 48.63], [-0.0, 6.6, 48.54], [-1.79, 3.51, 48.54], [1.78, 3.51, 48.54], [0.0, 0.01, 48.47], [-1.96, 3.41, 46.14], [3.92, 0.01, 46.14], [0.0, 0.01, 46.06], [1.96, 3.41, 46.14], [1.96, 5.67, 45.35], [-0.0, 2.28, 45.35], [3.92, 2.28, 45.35], [-1.96, 5.67, 45.35], [-0.0, 2.27, 43.0], [1.96, 5.67, 43.0], [-1.96, 5.67, 43.0], [3.92, 2.27, 43.0], [3.92, 4.54, 42.25], [1.96, 1.14, 42.25], [5.89, 1.14, 42.25], [-0.0, 4.54, 42.25], [1.96, 1.14, 39.89], [3.92, 4.54, 39.89], [-0.0, 4.54, 39.89], [5.89, 1.14, 39.89], [-1.96, 3.41, 39.13], [3.92, 0.01, 39.13], [-0.0, 0.01, 39.13], [1.96, 3.41, 39.13], [3.92, 0.01, 36.78], [-1.96, 3.41, 36.78], [1.96, 3.41, 36.78], [-0.0, 0.01, 36.78], [-0.0, 2.27, 36.02], [1.96, 5.67, 36.02], [-1.96, 5.67, 36.02], [3.92, 2.27, 36.02], [1.96, 5.67, 33.66], [-0.0, 2.27, 33.66], [3.92, 2.27, 33.66], [-1.96, 5.67, 33.66], [1.96, 1.14, 32.91], [3.92, 4.54, 32.91], [-0.0, 4.54, 32.91], [5.89, 1.14, 32.91], [3.94, 4.54, 30.55], [1.96, 1.14, 30.55], [5.89, 1.16, 30.55], [-0.01, 4.54, 30.55], [3.93, 0.01, 29.86], [-1.96, 3.41, 29.66], [1.97, 3.42, 29.85], [7.84, 0.01, 29.86], [-1.96, 3.41, 27.21], [0.12, 6.75, 27.53], [3.82, 6.74, 27.53], [1.97, 3.53, 27.52], [1.97, 5.67, 26.56], [0.1, 2.22, 26.64], [3.83, 2.22, 26.64], [-1.95, 5.79, 26.65], [1.97, 1.14, 25.65]], "relaxed_positions_A": [[-0.0, 2.26, 7.37], [1.96, 1.13, 8.0], [0.0, 0.01, 9.53], [-0.0, 2.26, 11.03], [1.96, 1.13, 11.7], [0.0, 2.27, 13.46], [1.96, 1.13, 14.12], [0.0, 0.0, 15.61], [0.0, 2.27, 17.1], [1.96, 1.13, 17.76], [-0.02, 2.28, 19.55], [1.96, 1.13, 20.2], [0.06, 0.03, 21.67], [-0.06, 2.31, 23.12], [1.96, 1.14, 23.82], [-1.96, 5.66, 7.37], [-0.0, 4.53, 8.0], [-1.96, 3.4, 9.53], [-1.96, 5.66, 11.03], [0.0, 4.53, 11.7], [-1.96, 5.66, 13.46], [0.0, 4.53, 14.12], [-1.96, 3.4, 15.61], [-1.96, 5.66, 17.1], [0.0, 4.53, 17.76], [-1.96, 5.64, 19.55], [0.01, 4.54, 20.2], [-1.96, 3.4, 21.71], [-1.96, 5.59, 23.12], [-0.02, 4.52, 23.69], [3.92, 2.26, 7.37], [5.88, 1.13, 8.0], [3.93, 0.01, 9.53], [3.92, 2.26, 11.03], [5.89, 1.13, 11.7], [3.92, 2.27, 13.46], [5.89, 1.13, 14.12], [3.92, 0.0, 15.61], [3.92, 2.27, 17.1], [5.89, 1.13, 17.76], [3.94, 2.28, 19.55], [5.89, 1.12, 20.2], [3.87, 0.03, 21.67], [3.99, 2.31, 23.12], [5.89, 1.16, 23.68], [1.96, 5.66, 7.37], [3.92, 4.53, 8.0], [1.96, 3.4, 9.53], [1.96, 5.66, 11.03], [3.93, 4.53, 11.7], [1.96, 5.66, 13.46], [3.92, 4.53, 14.12], [1.96, 3.4, 15.61], [1.96, 5.66, 17.1], [3.92, 4.53, 17.76], [1.96, 5.66, 19.54], [3.91, 4.54, 20.2], [1.96, 3.34, 21.67], [1.96, 5.67, 23.35], [3.95, 4.52, 23.69], [3.93, 4.37, 48.69], [2.1, 1.22, 48.69], [5.75, 1.22, 48.69], [0.0, 6.6, 48.6], [-1.78, 3.51, 48.6], [1.78, 3.51, 48.6], [0.0, 0.01, 48.53], [-1.95, 3.41, 46.2], [3.93, 0.01, 46.2], [0.0, 0.01, 46.12], [1.96, 3.41, 46.2], [1.96, 5.67, 45.41], [0.0, 2.28, 45.41], [3.93, 2.28, 45.41], [-1.95, 5.67, 45.41], [0.0, 2.27, 43.06], [1.96, 5.67, 43.06], [-1.96, 5.67, 43.06], [3.93, 2.27, 43.06], [3.93, 4.54, 42.31], [1.96, 1.14, 42.31], [5.89, 1.14, 42.31], [0.0, 4.54, 42.31], [1.96, 1.14, 39.95], [3.93, 4.54, 39.95], [0.0, 4.54, 39.95], [5.89, 1.14, 39.95], [-1.96, 3.41, 39.2], [3.93, 0.01, 39.2], [0.0, 0.01, 39.2], [1.96, 3.41, 39.2], [3.93, 0.01, 36.84], [-1.96, 3.41, 36.84], [1.96, 3.41, 36.84], [0.0, 0.01, 36.84], [0.0, 2.27, 36.08], [1.96, 5.67, 36.08], [-1.96, 5.67, 36.08], [3.93, 2.27, 36.08], [1.96, 5.67, 33.73], [0.0, 2.27, 33.73], [3.93, 2.27, 33.73], [-1.96, 5.67, 33.73], [1.96, 1.14, 32.97], [3.93, 4.54, 32.97], [0.0, 4.54, 32.97], [5.89, 1.14, 32.97], [3.94, 4.53, 30.61], [1.96, 1.14, 30.62], [5.89, 1.16, 30.61], [-0.01, 4.53, 30.61], [3.94, 0.0, 29.92], [-1.96, 3.41, 29.7], [1.96, 3.42, 29.92], [7.84, 0.0, 29.92], [-1.96, 3.4, 27.22], [0.11, 6.74, 27.6], [3.82, 6.74, 27.6], [1.96, 3.53, 27.6], [1.96, 5.67, 26.6], [0.11, 2.21, 26.72], [3.82, 2.21, 26.72], [-1.96, 5.8, 26.72], [1.97, 1.14, 25.64]], "largest_force_eV_per_A": 0.024}, "notes_on_the_results": {"warnings": ["Alone, the slab of GaP has states deep in its gap, as a face that isn't fully reconstructed does. Its bare levels, the dipole and the work may therefore be far from a real surface's, and so may the line-up where the crystals hardly bond.", "The joined cell has rearranged, moving an atom of Ga in GaP by 2.6 Å, and another search could end elsewhere.", "Alone, the slab of GaP has rearranged, moving an atom of Ga by 2.6 Å, much as in the joined cell. Its bare levels are that slab's, and the work is measured against it."]}, "run_times": ["structure search with the learned potential PET-MAD and D3 (124 atoms): 238 s on 16 vCPUs (Intel Xeon).", "r²SCAN+rVV10 potentials and edges of a bulk crystal in our DFT code, 2 runs (2 to 5 atoms): 3 to 6 s each on 16 vCPUs (AMD EPYC).", "HSE06 band edges of a bulk crystal in our DFT code, 2 runs (2 to 5 atoms): 7 to 8 s each on 16 vCPUs (AMD EPYC, Intel Xeon).", "r²SCAN+rVV10 relaxation of a slab in our DFT code, 5 runs (60 to 124 atoms): 39 to 1,422 s each on 16 vCPUs (AMD EPYC, Intel Xeon).", "r²SCAN+rVV10 single point of a slab in our DFT code, 5 runs (60 to 124 atoms): 18 to 263 s each on 16 vCPUs (AMD EPYC, Intel Xeon)."]}